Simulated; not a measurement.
{"series": "Ordered monolayers: R–OH → RO* + ½ H₂; bare Ag(111); 3.97 molecules per nm²", "what_changes": "the tail", "about": "These values are gathered from the members' own records, and the series may have further members that aren't given here. A pair of members is compared in the methods that have both. The methods disagree on it if two put it in opposite orders, each by more than any stated margin, and it's otherwise too close to tell if one is within that margin. Signs are counted likewise. A percentage is null where the mean size is within the margin. Agreement between methods doesn't show that they're right.", "quantities": [{"quantity": "the energy of the equation, per molecule, in eV", "methods_and_checks": ["Plane-wave PAW DFT in VASP 6.6.1, at 0 K with no vibrations. rev-vdW-DF2 relaxed the structures, and r²SCAN+rVV10, optB88-vdW and BEEF-vdW are single points on those. These calculations missed our marks against measured monolayers, as their changes of work function are off by 69 to 87%, mostly too negative, and their energies are unchecked. A second, harder search of 55 random layers found a packing over 0.1 eV lower for 3 of them, by up to 0.3 eV (16%). It moved their changes of work function, which depend strongly on the packing, by about 0.14 eV (12%) on average, and by up to 1.6 eV."], "members": [{"member": "R = butyl", "rev-vdW-DF2": -0.02, "r²SCAN+rVV10": -0.18, "optB88-vdW": -0.21, "BEEF-vdW": 0.28}, {"member": "R = phenyl", "rev-vdW-DF2": -0.17, "r²SCAN+rVV10": -0.38, "optB88-vdW": -0.37, "BEEF-vdW": 0.15}, {"member": "R = octyl", "rev-vdW-DF2": -0.34, "r²SCAN+rVV10": -0.5, "optB88-vdW": -0.66, "BEEF-vdW": 0.02}, {"member": "R = dodecyl", "rev-vdW-DF2": -0.71, "r²SCAN+rVV10": -0.86, "optB88-vdW": -1.17, "BEEF-vdW": -0.35}], "agreement": {"margin": 0.1, "all methods": {"on_each_member's_sign": {"agree": 1, "disagree": 2, "too_close_to_tell": 1}, "on_each_pair's_order": {"agree": 6, "disagree": 0}}, "r²SCAN+rVV10 against rev-vdW-DF2": {"on_each_member's_sign": {"agree": 3, "disagree": 0, "too_close_to_tell": 1}, "on_each_pair's_order": {"agree": 6, "disagree": 0}, "mean_difference": -0.17, "mean_absolute_difference_as_percent_of_the_mean_size": 54.8, "mean_absolute_difference_in_changes_between_members_as_percent_of_their_mean_size": 8.0}, "optB88-vdW against rev-vdW-DF2": {"on_each_member's_sign": {"agree": 3, "disagree": 0, "too_close_to_tell": 1}, "on_each_pair's_order": {"agree": 6, "disagree": 0}, "mean_difference": -0.292, "mean_absolute_difference_as_percent_of_the_mean_size": 94.4, "mean_absolute_difference_in_changes_between_members_as_percent_of_their_mean_size": 41.5}, "BEEF-vdW against rev-vdW-DF2": {"on_each_member's_sign": {"agree": 1, "disagree": 1, "too_close_to_tell": 2}, "on_each_pair's_order": {"agree": 6, "disagree": 0}, "mean_difference": 0.335, "mean_absolute_difference_as_percent_of_the_mean_size": 108.1, "mean_absolute_difference_in_changes_between_members_as_percent_of_their_mean_size": 9.8}}}, {"quantity": "the change of work function, in eV", "methods_and_checks": ["Plane-wave PAW DFT in VASP 6.6.1, at 0 K with no vibrations. rev-vdW-DF2 relaxed the structures, and r²SCAN+rVV10, optB88-vdW and BEEF-vdW are single points on those. These calculations missed our marks against measured monolayers, as their changes of work function are off by 69 to 87%, mostly too negative, and their energies are unchecked. A second, harder search of 55 random layers found a packing over 0.1 eV lower for 3 of them, by up to 0.3 eV (16%). It moved their changes of work function, which depend strongly on the packing, by about 0.14 eV (12%) on average, and by up to 1.6 eV."], "members": [{"member": "R = butyl", "rev-vdW-DF2": -0.78, "r²SCAN+rVV10": -0.71, "optB88-vdW": -0.71, "BEEF-vdW": -0.58}, {"member": "R = phenyl", "rev-vdW-DF2": -0.08, "r²SCAN+rVV10": 0.05, "optB88-vdW": -0.03, "BEEF-vdW": 0.16}, {"member": "R = octyl", "rev-vdW-DF2": -0.79, "r²SCAN+rVV10": -0.72, "optB88-vdW": -0.79, "BEEF-vdW": -0.6}, {"member": "R = dodecyl", "rev-vdW-DF2": -0.87, "r²SCAN+rVV10": -0.8, "optB88-vdW": -0.84, "BEEF-vdW": -0.67}], "agreement": {"margin": 0.3, "all methods": {"on_each_member's_sign": {"agree": 3, "disagree": 0, "too_close_to_tell": 1}, "on_each_pair's_order": {"agree": 3, "disagree": 0, "too_close_to_tell": 3}}, "r²SCAN+rVV10 against rev-vdW-DF2": {"on_each_member's_sign": {"agree": 3, "disagree": 0, "too_close_to_tell": 1}, "on_each_pair's_order": {"agree": 3, "disagree": 0, "too_close_to_tell": 3}, "mean_difference": 0.085, "mean_absolute_difference_as_percent_of_the_mean_size": 13.5, "mean_absolute_difference_in_changes_between_members_as_percent_of_their_mean_size": 7.6}, "optB88-vdW against rev-vdW-DF2": {"on_each_member's_sign": {"agree": 3, "disagree": 0, "too_close_to_tell": 1}, "on_each_pair's_order": {"agree": 3, "disagree": 0, "too_close_to_tell": 3}, "mean_difference": 0.0375, "mean_absolute_difference_as_percent_of_the_mean_size": 6.0, "mean_absolute_difference_in_changes_between_members_as_percent_of_their_mean_size": 9.7}, "BEEF-vdW against rev-vdW-DF2": {"on_each_member's_sign": {"agree": 3, "disagree": 0, "too_close_to_tell": 1}, "on_each_pair's_order": {"agree": 3, "disagree": 0, "too_close_to_tell": 3}, "mean_difference": 0.208, "mean_absolute_difference_as_percent_of_the_mean_size": 32.9, "mean_absolute_difference_in_changes_between_members_as_percent_of_their_mean_size": 6.3}}}]}